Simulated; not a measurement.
{"film": "amorphous In₂O₃", "defect": "two H in an oxygen vacancy", "series": "Pairs of H in oxygen vacancies in amorphous In₂O₃, from site to site", "method": "Plane-wave PAW DFT in our DFT code, at the one k-point (¼, ¼, ¼) and at the film's own fixed lattice. r²SCAN found the structures, with the middle of a smooth cutoff at 330 eV in the searches and then at 540 eV. HSE06, DD-PBE0 and HISS are single points at those structures, at 510 eV. DD-PBE0 has 1/ε∞ = 0.243 of exact exchange, by the film's calculated ε∞, and HISS is a double range-separated hybrid. An even number of electrons was relaxed without spin, and then tested for a lower magnetic state in r²SCAN, but in the hybrids only at saddles with a narrow gap. \"HSE06, relaxed\" is no single point, but has each structure converged again in HSE06. At each charge DFT relaxed starting structures about the site, and for a full shell that stayed there a learned potential proposed more. The lowest form at the site was taken, which needn't be the lowest in the cell. Where hops were searched, it then settled, step by step, into any lower minimum that it reaches with its electrons kept, either over less than 0.2 eV or, if that minimum is no hop away, by a way no higher than its lowest hop. Values are for the settled form unless they say otherwise. At charge 0 only forms with both H on metals were searched, and others may lie lower. At +2, which was searched less widely, the pair is H₂, or one H on metal with a hydroxyl near it. A hop moves an O or H by over 1.5 Å to another site, or changes what an H is bonded to. It keeps any trapped electrons at every minimum and saddle on its way, and in r²SCAN has a barrier back of at least 0.15 eV. Its barrier is r²SCAN's highest saddle over the start, with no zero-point energy or correction for images. Where it has several, those within 0.1 eV of that one were tested too, and some lower ones, as where its prefactor is large. Its rate adds the waiting time over any of them that lengthens the wait by a quarter or more in some method. An untested one may still be the slowest. A rate is along that one way, and counts no time in any minimum but the start. A hop's end may fall further. A single hop may be undone, so these aren't the activation energies of diffusion. Climbing-image nudged elastic bands (NEBs) ran towards the likeliest neighbouring minima. A saddle was sought at each hump, and any that converged was relaxed down both sides, until saddles, or NEBs with no hump, joined the two ends, or a few rounds had run. The lowest hops found are given, with each sort of end in turn. Rates are from harmonic transition-state theory with quantum modes and no thermal expansion, times Skodje and Truhlar's tunnelling factor for a parabolic barrier. A prefactor is one saddle's rate divided by exp(−barrier/kT), so it includes the zero-point energy, which the barrier leaves out. Every method's rate has r²SCAN's prefactor, in which any other mode within 15 cm⁻¹ of zero counts as 15. The modes are the whole cell's, at the lower cutoff. Structures and charges are r²SCAN's. In, Ga and Zn count as bonded to O within 2.65, 2.35 and 2.5 Å, and to H within 2.45, 2.2 and 2.25. A bond to O is broken or made if it passes that by 0.15 Å on both sides. Coordinates are in Å from the O, the vacant site, the H or the middle of two H.", "film's_making": "The film is modelled by 7 cubic, periodic and stoichiometric cells of 180 atoms, with no surface and no hydrogen of their own. A learned potential cooled each from a melt, at 30 K/ps from 1,900 to 700 K, at no pressure. Most compositions were cooled more slowly, but those like this one then tend to crystallise. 5 more of this film's cells were dropped for beginning to crystallise. r²SCAN relaxed the cells to zero pressure, though a cube keeps a shear stress of about 1 GPa, and aged them: it put a vacancy (neutral, and +2) or a proton at each O, or a hydride beside each metal atom, relaxed, undid that and relaxed again, and kept any form that was over 0.04 eV lower with no O–O or metal–metal bond. A wider search can still find lower ones. A sputtered or ALD film isn't made so, and its structure may differ.", "known_errors": "At 34 sites r²SCAN's search was repeated with twice the effort and another seed. Of their 50 lowest barriers, 37 stayed within 0.05 eV. The rest moved by a median of 24%, and three several-fold, mostly as the defect began in another form. At the full cutoff and with opposite finite differences, 12 hops' r²SCAN prefactors moved by 0.08 of a decade (root mean square; 20%), but the harmonic approximation itself wasn't tested. Converged again in cells eight times as large, in r²SCAN at the lower cutoff, 61 barriers moved by 0.10 eV (root mean square; 12% of their mean), and most where the defect rearranges the film widely. Nine more had saddles whose filled level lay over r²SCAN's conduction edge or within 0.3 eV of it, and at least four of those ionised. Even with their electrons kept at the defect, the nine fell by 25% on average (17% in HSE06 at those structures), and two by over 75%. At the same structures, 31 r²SCAN barriers differed in VASP by 0.05 eV (root mean square; 6%). Against the RPA at the same structures, 36 barriers of defects with H were on average 12% lower in r²SCAN, and 7 to 8% in HSE06 and DD-PBE0, while HISS's scattered by 12%. For 24 of bare vacancies, the root mean square difference was 5% in HSE06 and DD-PBE0, 10% in r²SCAN and 14% in HISS.", "lab_check": "We found no measured barrier or rate that is known to be this defect's, so these values are unchecked. Models of films' anneals and transistors' drift that were built on like calculations have missed their tests against measurements.", "cell": {"atoms": "In72 O108", "side_Å": 13.43, "film's_density_g/cm³": 6.77}, "site": "cell 5, site 174 (In3), an O that was chosen at random, apart from its cell's others", "charges": [{"charge": "0", "start": {"vacant_O_site_in_the_perfect_film": {"its_metals_(and_how_many_O_each_has)": "In at 2.09 Å (5 O), In at 2.14 Å (6 O), In at 2.17 Å (6 O)", "Bader_charge_e": -1.28, "electron's_potential_energy_over_the_mean_at_O_eV": 0.28}, "hydrogen_is": "two H on metals", "hydrogen": [{"nearest_O_Å": 2.643, "its_metals": "In at 1.82 Å (3 O), In at 2.04 Å (4 O)", "other_H_Å": 2.293, "Bader_charge_e": -0.42}, {"nearest_O_Å": 2.58, "its_metals": "In at 1.79 Å (5 O)", "other_H_Å": 2.293, "Bader_charge_e": -0.42}]}, "search": "31 relaxations at neighbouring places, 15 NEBs and 18 saddles", "ionising": "It can give electrons to the conduction band, as it becomes one H on metal and a hydroxyl. In r²SCAN the lowest such way found has its top 0.77 eV over the start. That is only an upper bound, and has no rate, since the band lies well over its true edge at this k-point.", "hops": [{"hop": "H moves among the metals", "saddles_on_the_way": 1, "H_moves_Å": [1.79, 0.89], "film's_change": {"furthest_move": "O by 1.20 Å", "move_over_0.5_Å": "1 O and 1 In", "bonds_made": "1 In–O"}, "saddle": {"its_unstable_mode_moves_most": "H", "hydrogen": [{"nearest_O_Å": 2.526, "its_metals": "In at 1.88 Å (3 O), In at 2.25 Å (5 O), In at 2.43 Å (4 O)", "other_H_Å": 2.236, "Bader_charge_e": -0.45}, {"nearest_O_Å": 2.625, "its_metals": "In at 1.79 Å (5 O), In at 2.28 Å (3 O)", "other_H_Å": 2.236, "Bader_charge_e": -0.42}], "atoms_within_3.5_Å_of_the_moving_H_xyz": "H 0.00 0.00 0.00; In 0.24 -1.84 -0.30; H -1.21 -0.78 -1.71; In 1.28 1.34 -1.28; In -1.36 0.82 1.84; O -2.13 1.35 0.07; O 2.54 0.04 -0.10; O 0.79 -1.83 1.76; O 0.55 1.46 2.41; In 1.97 -0.12 2.10; O 0.49 3.07 -0.32; O 1.40 -2.02 -2.02; O -0.24 1.83 -2.71", "imaginary_wavenumber_cm⁻¹": 147}, "end": {"hydrogen_is": "two H on metals", "hydrogen": [{"nearest_O_Å": 2.474, "its_metals": "In at 1.80 Å (5 O), In at 2.06 Å (3 O)", "other_H_Å": 2.283, "Bader_charge_e": -0.44}, {"nearest_O_Å": 2.597, "its_metals": "In at 1.90 Å (3 O), In at 1.98 Å (5 O)", "other_H_Å": 2.283, "Bader_charge_e": -0.42}]}, "end_over_the_start_eV": {"r²SCAN": 0.11, "HSE06": 0.17, "DD-PBE0": 0.16, "HISS": 0.24, "HSE06, relaxed": 0.18}, "barrier_eV": {"r²SCAN": 0.28, "HSE06": 0.26, "DD-PBE0": 0.26, "HISS": 0.27, "HSE06, relaxed": 0.26}, "barrier's_range_across_methods": {"eV": 0.02, "percent_of_their_mean": 8}, "zero-point_change_eV": -0.01, "rates": {"100 °C": {"prefactor_THz": 2.1, "log10_of_the_rate_per_second": {"r²SCAN": 8.5, "HSE06": 8.8, "DD-PBE0": 8.8, "HISS": 8.7, "HSE06, relaxed": 8.8}, "range_in_decades": 0.3, "H's_rate_over_D's": 1.2}, "250 °C": {"prefactor_THz": 1.9, "log10_of_the_rate_per_second": {"r²SCAN": 9.5, "HSE06": 9.8, "DD-PBE0": 9.7, "HISS": 9.7, "HSE06, relaxed": 9.7}, "range_in_decades": 0.2, "H's_rate_over_D's": 1.1}, "400 °C": {"prefactor_THz": 1.9, "log10_of_the_rate_per_second": {"r²SCAN": 10.1, "HSE06": 10.3, "DD-PBE0": 10.3, "HISS": 10.3, "HSE06, relaxed": 10.3}, "range_in_decades": 0.2, "H's_rate_over_D's": 1.1}}, "notes": ["In HISS there is little or no barrier back, so the end wouldn't last."]}, {"hop": "H moves among the metals", "saddles_on_the_way": 1, "H_moves_Å": [3.68, 0.45], "film's_change": {"furthest_move": "O by 1.30 Å", "move_over_0.5_Å": "1 O and 1 In", "bonds_made": "1 In–O"}, "saddle": {"its_unstable_mode_moves_most": "H", "hydrogen": [{"nearest_O_Å": 2.493, "its_metals": "In at 1.95 Å (5 O)", "other_H_Å": 2.977, "Bader_charge_e": -0.48}, {"nearest_O_Å": 2.552, "its_metals": "In at 1.84 Å (4 O), In at 2.06 Å (5 O)", "other_H_Å": 2.977, "Bader_charge_e": -0.44}], "atoms_within_3.5_Å_of_the_moving_H_xyz": "H 0.00 0.00 0.00; In 0.71 -1.82 -0.06; In -1.66 -0.22 -1.83; O -0.59 1.80 -1.62; O -0.85 -1.96 1.29; In -1.91 -0.29 1.72; O 1.84 -0.85 -1.64; O -1.25 1.64 1.79; O -0.60 -2.17 -1.66; O -2.94 -0.07 -0.11; H 2.26 1.86 -0.52; In 2.98 0.40 0.33; O 2.52 -1.46 1.05; In -0.82 3.00 0.26", "imaginary_wavenumber_cm⁻¹": 278}, "end": {"hydrogen_is": "two H on metals", "hydrogen": [{"nearest_O_Å": 2.287, "its_metals": "In at 1.79 Å (6 O), In at 2.29 Å (5 O)", "other_H_Å": 3.335, "Bader_charge_e": -0.39}, {"nearest_O_Å": 2.537, "its_metals": "In at 1.81 Å (3 O), In at 2.24 Å (5 O)", "other_H_Å": 3.335, "Bader_charge_e": -0.42}]}, "end_over_the_start_eV": {"r²SCAN": 1.0, "HSE06": 0.94, "DD-PBE0": 0.94, "HISS": 0.93, "HSE06, relaxed": 0.92}, "barrier_eV": {"r²SCAN": 1.19, "HSE06": 1.28, "DD-PBE0": 1.28, "HISS": 1.44, "HSE06, relaxed": 1.28}, "barrier's_range_across_methods": {"eV": 0.25, "percent_of_their_mean": 19}, "zero-point_change_eV": -0.04, "rates": {"100 °C": {"prefactor_THz": 12.0, "log10_of_the_rate_per_second": {"HSE06": -4.2, "DD-PBE0": -4.2, "HISS": -6.4, "HSE06, relaxed": -4.2}, "range_in_decades": 2.2, "H's_rate_over_D's": 1.5}, "250 °C": {"prefactor_THz": 9.7, "log10_of_the_rate_per_second": {"HSE06": 0.7, "DD-PBE0": 0.7, "HISS": -0.9, "HSE06, relaxed": 0.7}, "range_in_decades": 1.6, "H's_rate_over_D's": 1.4}, "400 °C": {"prefactor_THz": 8.6, "log10_of_the_rate_per_second": {"HSE06": 3.4, "DD-PBE0": 3.4, "HISS": 2.1, "HSE06, relaxed": 3.4}, "range_in_decades": 1.2, "H's_rate_over_D's": 1.3}}, "notes": ["At the saddle, in r²SCAN, the highest filled level lies over the conduction edge or within 0.3 eV of it, so in a larger cell the band may take its electrons.", "At the end, in r²SCAN, the highest filled level lies over the conduction edge or within 0.3 eV of it, so in a larger cell the band may take its electrons."]}]}], "note_on_the_runs": "A run of rough relaxations has up to four, with the time of all and the steps of the longest.", "run_times": ["rough r²SCAN relaxations of a search, in our DFT code, 8 runs (181 atoms): 413 to 910 s each on 8 vCPUs (AMD EPYC).", "rough r²SCAN bands, with their saddles and descents, in our DFT code, 15 runs (181 atoms): 176 to 3,299 s each on 8 vCPUs (AMD EPYC).", "r²SCAN saddle search and single point, in our DFT code, 3 runs (181 atoms): 351 to 1,012 s each on 8 vCPUs (AMD EPYC).", "single points in HSE06, DD-PBE0, HISS, with the search for lower states, in our DFT code, 4 runs (181 atoms): 48 to 115 s each on one H200.", "HSE06 saddle search and single point, in our DFT code, 2 runs (181 atoms): 35 to 38 s each on one H200.", "r²SCAN relaxation and single point, in our DFT code, 2 runs (181 atoms): 304 to 375 s each on 8 vCPUs (AMD EPYC).", "HSE06 relaxation and single point, in our DFT code, 2 runs (181 atoms): 23 to 29 s each on one H200.", "the whole cell's rough r²SCAN force constants, by finite differences, in our DFT code, 3 runs (181 atoms): 206 to 262 s each on one H200."]}